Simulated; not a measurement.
{"formula": "BaSe2F10", "space_group": "C2/c", "property": "phonon spectrum", "method": {"name": "harmonic phonons by finite displacements in r²SCAN+rVV10", "program": "The DFT code for the forces and phonopy 4.13 for the interpolation, with our own scripts for the force constants and sums", "known_error": "In our tests of r²SCAN on insulators without moments, the highest optical frequency at Γ, without any longitudinal shift, was typically 1.3% from the measured one (91 crystals) and the entropy at 298 K 1.2% (62), with nine in ten within about 6 and 4%, but one soft polar mode was 30% too low."}, "notes": ["The force constants are from frozen waves at 6 distinct wavevectors, on a superlattice that is at least 9 Å across.", "The LO–TO splitting is from Born charges and ε∞ found by perturbation theory with r²SCAN.", "The optical frequencies at Γ are without the shift of the longitudinal modes.", "The sums over the modes are given whether or not the crystal survives to each temperature, and leave out anharmonicity and thermal expansion.", "An instability between the calculated wavevectors could be missed, as could a weak one to a uniform strain.", "The Debye temperature is that of a Debye spectrum with the same mean frequency, and can lie far from the usual one, which rests on the sound waves.", "The dispersion's lines are in the reciprocal axes of the conventional cell, and run from Γ up to the wave that doubles the primitive cell. A point with * is interpolated, which is least sure for the lowest branches, and can make a real mode imaginary. At ζ = 0 the longitudinal modes have their shift for that direction. On a superlattice under 10 Å across, a low mode with * can be off by half or more, as one was in our test of HfVGe. Here the interpolation may well make the lowest modes too soft.", "Wavevectors q are in the reciprocal axes of the conventional cell.", "The remaining notes are on the crystal's structure and ground state.", "The gap of a halide in r²SCAN+rVV10 is typically 25 to 35% too narrow, by our tests."], "caution": "Some of these results are doubtful; see the notes after them.", "structure": {"cell": {"a": 16.616, "b": 4.703, "c": 10.054, "beta": 112.97}, "sites": [["Ba", "4e", 0, 0.0431, 0.25], ["Se", "8f", 0.1563, 0.4237, 0.5705], ["F", "8f", 0.058, 0.2469, 0.5496], ["F", "8f", 0.0783, 0.4422, 0.8786], ["F", "8f", 0.112, 0.2989, 0.1521], ["F", "8f", 0.1699, 0.0979, 0.4744], ["F", "8f", 0.1985, 0.2433, 0.7399]], "relaxed_in": "r²SCAN+rVV10", "starting_structure": "a guess, made by putting other elements into another crystal's structure, and relaxing or resizing it with learned potentials"}, "values": {"has_imaginary_modes": false, "highest_frequency_cm-1": 662, "optical_frequencies_at_gamma_cm-1": [34, 53, 61, 69, 75, 77, 78, 80, 85, 88, 89, 98, 102, 108, 109, 114, 116, 121, 130, 131, 132, 134, 140, 142, 147, 148, 156, 190, 197, 203, 205, 223, 236, 240, 243, 248, 248, 250, 258, 270, 284, 288, 290, 318, 320, 326, 333, 334, 347, 371, 382, 389, 394, 398, 402, 406, 408, 414, 414, 426, 445, 459, 476, 478, 479, 479, 486, 521, 548, 557, 582, 627, 632, 639, 650], "highest_longitudinal_frequency_at_gamma_cm-1": 662, "frequencies_at_zone_boundary_cm-1": {"q = (1, 0, 1/2)": [24, 24, 42, 42, 47, 47, 63, 63, 74, 74, 90, 90, 91, 91, 104, 104, 111, 111, 121, 121, 124, 124, 130, 130, 134, 134, 142, 142, 153, 153, 196, 196, 202, 202, 230, 230, 240, 240, 249, 249, 255, 255, 278, 278, 288, 288, 325, 325, 329, 329, 340, 340, 382, 382, 393, 393, 405, 405, 409, 409, 420, 420, 444, 444, 464, 464, 478, 478, 500, 500, 533, 533, 574, 574, 629, 629, 657, 657], "q = (1, 0, 0)": [26, 38, 39, 46, 50, 50, 58, 59, 73, 75, 87, 88, 90, 96, 96, 100, 110, 111, 112, 114, 121, 122, 124, 132, 140, 145, 145, 153, 154, 158, 190, 197, 202, 206, 228, 230, 234, 245, 249, 249, 250, 260, 277, 278, 284, 295, 316, 322, 326, 331, 360, 377, 382, 383, 383, 394, 397, 404, 407, 410, 413, 419, 434, 444, 458, 466, 478, 480, 483, 502, 536, 557, 569, 573, 628, 637, 645, 660], "q = (0, 0, 1/2)": [29, 29, 39, 39, 51, 51, 65, 65, 77, 77, 86, 86, 92, 92, 98, 98, 111, 111, 119, 119, 122, 122, 134, 134, 142, 142, 143, 143, 151, 151, 195, 195, 202, 202, 229, 229, 239, 239, 248, 248, 256, 256, 280, 280, 287, 287, 320, 320, 328, 328, 369, 369, 374, 374, 394, 394, 402, 402, 408, 408, 414, 414, 454, 454, 473, 473, 481, 481, 482, 482, 553, 553, 585, 585, 632, 632, 650, 650], "q = (1/2, 1/2, 0)": [53, 57, 58, 62, 65, 70, 71, 75, 83, 87, 92, 92, 100, 102, 104, 104, 107, 109, 111, 114, 118, 120, 122, 128, 130, 137, 137, 140, 148, 154, 188, 198, 200, 203, 230, 231, 232, 238, 240, 242, 243, 250, 276, 276, 285, 291, 322, 330, 335, 340, 346, 362, 368, 385, 388, 392, 396, 407, 407, 412, 413, 421, 454, 459, 464, 465, 490, 498, 503, 534, 538, 542, 546, 547, 629, 633, 635, 645], "q = (1/2, 1/2, 1/2)": [54, 56, 62, 66, 66, 68, 70, 72, 86, 92, 93, 94, 96, 99, 101, 104, 107, 108, 115, 118, 120, 121, 124, 129, 129, 134, 136, 137, 143, 150, 194, 194, 200, 201, 230, 231, 234, 239, 239, 243, 245, 248, 278, 280, 283, 284, 326, 332, 337, 340, 353, 354, 378, 381, 390, 392, 394, 395, 411, 412, 417, 418, 454, 457, 464, 467, 489, 495, 517, 529, 537, 540, 542, 549, 629, 635, 635, 643]}, "dispersion_cm-1": {"(ζ, 0, 0)": {"ζ = 0": [0, 0, 0, 34, 53, 62, 69, 75, 77, 78, 80, 88, 89, 89, 98, 102, 109, 111, 114, 116, 121, 130, 131, 134, 139, 140, 142, 147, 148, 162, 190, 197, 204, 205, 223, 236, 240, 243, 247, 248, 250, 258, 270, 283, 288, 291, 318, 320, 325, 333, 347, 371, 378, 384, 389, 394, 398, 402, 406, 408, 414, 414, 435, 445, 459, 476, 479, 479, 484, 486, 548, 557, 572, 582, 627, 639, 644, 650], "ζ = 1/2*": [12, 20, 29, 41, 55, 58, 60, 70, 75, 77, 82, 83, 92, 94, 95, 102, 107, 108, 116, 119, 119, 128, 128, 131, 142, 142, 143, 149, 151, 161, 190, 197, 203, 206, 226, 231, 238, 245, 248, 248, 250, 259, 272, 282, 286, 293, 317, 321, 325, 332, 354, 373, 379, 383, 387, 394, 397, 403, 406, 409, 414, 415, 434, 445, 461, 468, 477, 480, 484, 496, 542, 557, 573, 576, 628, 638, 645, 656], "ζ = 1": [26, 38, 39, 46, 50, 50, 58, 59, 73, 75, 87, 88, 90, 96, 96, 100, 110, 111, 112, 114, 121, 122, 124, 132, 140, 145, 145, 153, 154, 158, 190, 197, 202, 206, 228, 230, 234, 245, 249, 249, 250, 260, 277, 278, 284, 295, 316, 322, 326, 331, 360, 377, 382, 383, 383, 394, 397, 404, 407, 410, 413, 419, 434, 444, 458, 466, 478, 480, 483, 502, 536, 557, 569, 573, 628, 637, 645, 660]}, "(0, ζ, 0)": {"ζ = 0": [0, 0, 0, 34, 53, 61, 69, 75, 77, 78, 81, 85, 88, 95, 99, 102, 108, 113, 114, 116, 121, 130, 131, 132, 137, 140, 147, 148, 149, 156, 190, 197, 203, 205, 223, 236, 240, 243, 248, 248, 250, 258, 270, 283, 288, 290, 318, 320, 331, 333, 334, 347, 382, 389, 391, 394, 398, 406, 407, 408, 414, 426, 444, 445, 459, 476, 478, 479, 479, 521, 548, 557, 568, 584, 632, 639, 643, 650], "ζ = 1/2*": [52, 55, 60, 62, 66, 71, 72, 74, 81, 87, 92, 96, 98, 101, 103, 107, 107, 109, 114, 116, 117, 117, 121, 126, 131, 137, 138, 140, 147, 154, 188, 199, 199, 203, 229, 230, 234, 236, 240, 241, 244, 250, 275, 276, 286, 291, 323, 329, 336, 339, 345, 362, 367, 385, 387, 392, 396, 407, 407, 412, 413, 421, 453, 460, 463, 467, 490, 494, 508, 535, 535, 540, 546, 549, 629, 631, 637, 645], "ζ = 1": [26, 38, 39, 46, 50, 50, 58, 59, 73, 75, 87, 88, 90, 96, 96, 100, 110, 111, 112, 114, 121, 122, 124, 132, 140, 145, 145, 153, 154, 158, 190, 197, 202, 206, 228, 230, 234, 245, 249, 249, 250, 260, 277, 278, 284, 295, 316, 322, 326, 331, 360, 377, 382, 383, 383, 394, 397, 404, 407, 410, 413, 419, 434, 444, 458, 466, 478, 480, 483, 502, 536, 557, 569, 573, 628, 637, 645, 660]}, "(0, 0, ζ)": {"ζ = 0": [0, 0, 0, 34, 53, 62, 69, 75, 77, 78, 80, 86, 88, 89, 98, 106, 109, 114, 116, 120, 121, 130, 131, 134, 140, 141, 142, 147, 148, 157, 190, 197, 204, 205, 223, 236, 240, 243, 247, 249, 250, 258, 270, 283, 288, 291, 319, 320, 325, 333, 347, 371, 371, 389, 394, 398, 398, 402, 406, 411, 414, 414, 445, 459, 471, 476, 479, 479, 482, 486, 548, 557, 582, 587, 627, 639, 649, 650], "ζ = 1/4*": [16, 20, 26, 34, 53, 56, 63, 73, 74, 83, 83, 87, 90, 91, 95, 103, 107, 115, 118, 118, 124, 127, 127, 137, 140, 142, 143, 146, 149, 154, 191, 199, 201, 204, 225, 233, 239, 242, 248, 248, 253, 257, 273, 284, 285, 290, 318, 323, 323, 332, 355, 370, 371, 387, 391, 397, 400, 402, 407, 410, 414, 414, 448, 458, 471, 476, 478, 480, 482, 485, 549, 556, 583, 586, 629, 637, 649, 650], "ζ = 1/2": [29, 29, 39, 39, 51, 51, 65, 65, 77, 77, 86, 86, 92, 92, 98, 98, 111, 111, 119, 119, 122, 122, 134, 134, 142, 142, 143, 143, 151, 151, 195, 195, 202, 202, 229, 229, 239, 239, 248, 248, 256, 256, 280, 280, 287, 287, 320, 320, 328, 328, 369, 369, 374, 374, 394, 394, 402, 402, 408, 408, 414, 414, 454, 454, 473, 473, 481, 481, 482, 482, 553, 553, 585, 585, 632, 632, 650, 650]}}, "density_of_states": {"bin_width_cm-1": 40, "percent_of_modes": [2, 9, 15, 12, 3, 7, 7, 4, 7, 7, 7, 5, 4, 4, 1, 3, 2]}, "mean_frequency_cm-1": 275, "mean_frequency_by_element_cm-1": {"Ba": 94, "Se": 262, "F": 295}, "debye_temperature_of_the_mean_frequency_K": 527, "widest_gap_cm-1": 26, "branch_groups": [{"branches": 30, "range_cm-1": [0, 162], "kinetic_energy_percent": {"F": 60, "Se": 20, "Ba": 20}}, {"branches": 4, "range_cm-1": [188, 206], "kinetic_energy_percent": {"F": 96}}, {"branches": 8, "range_cm-1": [223, 260], "kinetic_energy_percent": {"F": 97}}, {"branches": 4, "range_cm-1": [270, 296], "kinetic_energy_percent": {"F": 97}}, {"branches": 28, "range_cm-1": [316, 605], "kinetic_energy_percent": {"F": 82, "Se": 17}}, {"branches": 4, "range_cm-1": [625, 662], "kinetic_energy_percent": {"F": 82, "Se": 18}}], "zero_point_energy_meV_per_atom": 51.1, "vibrational_free_energy_meV_per_atom": {"50 K": 51, "100 K": 47, "200 K": 33, "298 K": 10, "600 K": -100, "1000 K": -303}, "vibrational_entropy_J_per_K_mol_atoms": {"50 K": 3.1, "100 K": 8.7, "200 K": 18.7, "298 K": 26.4, "600 K": 42.2, "1000 K": 54.6}, "isochoric_heat_capacity_J_per_K_mol_atoms": {"50 K": 5.5, "100 K": 11.0, "200 K": 17.8, "298 K": 20.9, "600 K": 23.8, "1000 K": 24.5}, "isochoric_specific_heat_at_298_K_J_per_g_K": 0.56, "mean_on_site_force_constant_N_per_m": {"Ba": 91, "Se": 492, "F": 129}, "rms_displacement_along_one_axis_at_298_K_Å": null, "rms_displacement_along_one_axis_at_0_K_Å": null, "rms_displacement_by_axis_at_298_K_Å": null}, "ground_state": {"method": "r²SCAN+rVV10", "program": "dft", "energy_above_hull_meV_per_atom": 0, "magnetic_order": "none"}, "notes_on_the_results": {"notes": ["No mode is imaginary at the wavevectors that were calculated. Between them the interpolation dips to 3i cm⁻¹ in a few modes, which is probably its own error.", "The zone's boundary is listed only where a wave doubles the cell. The softest mode there has 36% of its kinetic energy on F, 33% on Se and 31% on Ba.", "The displacements are unsettled and may be far off, and the sums at 50 to 200 K are less sure than the rest, since they rest on the longest waves, which the interpolation makes too soft."]}, "run_times": {"this_property": ["r²SCAN+rVV10 single point, 179 runs: from 7 s (26 atoms, 48 k-points) to 33 s (52 atoms, 24 k-points) on 16 vCPUs, summing to 60 min.", "r²SCAN DFPT permittivity and Born charges with their ground state (26 atoms, 36 k-points, further k-points of its own for the field's response): 18 s on 16 vCPUs (AMD EPYC).", "phonopy, phonon spectrum and thermal properties from given force constants (26 atoms): 13 s on 4 vCPUs (AMD EPYC).", "phonopy, phonon density of states from given force constants (26 atoms): 6 s on 4 vCPUs (AMD EPYC).", "phonopy, phonon dispersion from given force constants (26 atoms): 2 s on 4 vCPUs (AMD EPYC).", "Together these used 16 vCPU-hours."]}}